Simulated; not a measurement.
{"formula": "Sc2Mn4Si5", "space_group": "Ibam", "property": "magnetic ground state among collinear orders", "method": {"name": "r²SCAN", "program": "dft", "known_error": "On metals of V to Ni other than oxides and halides in our tests, it told rightly whether a magnet has a net moment or is an antiferromagnet in 82 of 96, made strong magnets' net moments 14% too large on average, and gave moments to 13 of 22 that have no magnetic order. Its competing phases and elements may have used any of our builds. Put on one zero, their energies agreed within 0.13 meV per atom in nine of ten, but about one magnetic run in fifty ended in another state."}, "notes": ["The moments are spins alone, and a site's is that within a sphere whose radius is about 0.4 of its atom's shortest bond.", "A label such as Mn1 counts that element's sites, in the structure's order.", "Plain r²SCAN's moments in the antiferromagnetic metals that we tested were about right where the measured ones are large, but 1 to 2 μB too high where those are about 2 μB or less. Plain r²SCAN also gives moments, small or large, to many metals that have no magnetic order."], "caution": "Some of these results are doubtful; see the notes after them.", "values": {"magnetic_order": "antiferromagnetic", "kind_of_order_is_decided_in_this_method": true, "net_moment_μB_per_formula_unit": 0.0, "site_moments_μB": {"Sc": [0.09, -0.09, 0.06, -0.06], "Mn1": [2.57, -2.57], "Mn2": [2.74, -2.74, 2.52, -2.52], "Si2": [0.05, -0.05, 0.02, -0.02]}, "list_of_orders": [{"order": "the ground state's order (spins opposed in none of the Mn1–Mn1 pairs at 2.51 Å, half of the Mn1–Mn2 pairs at 3.10 Å, none of the Mn2–Mn2 pairs at 3.17 Å and all of the Mn1–Mn1 pairs at 4.25 Å)", "energy_meV_per_magnetic_atom": -92}, {"order": "spins opposed in none of the Mn1–Mn1 pairs at 2.51 Å, half of the Mn1–Mn2 pairs at 3.10 Å, none of the Mn2–Mn2 pairs at 3.17 Å and none of the Mn1–Mn1 pairs at 4.25 Å", "energy_meV_per_magnetic_atom": -76}, {"order": "spins opposed in none of the Mn1–Mn1 pairs at 2.51 Å, none of the Mn1–Mn2 pairs at 3.10 Å, all of the Mn2–Mn2 pairs at 3.17 Å and all of the Mn1–Mn1 pairs at 4.25 Å", "energy_meV_per_magnetic_atom": -74}, {"order": "parallel spins", "energy_meV_per_magnetic_atom": 0}, {"order": "spins opposed in all of the Mn1–Mn1 pairs at 2.51 Å, half of the Mn1–Mn2 pairs at 3.10 Å, none of the Mn2–Mn2 pairs at 3.17 Å and all of the Mn1–Mn1 pairs at 4.25 Å", "energy_meV_per_magnetic_atom": 15.6}]}, "structure": {"cell": {"a": 7.589, "b": 15.981, "c": 5.039}, "sites": [["Sc", "8j", 0.1199, 0.1421, 0], ["Mn", "8g", 0, 0.3069, 0.25], ["Mn", "8j", 0.2499, 0.4414, 0], ["Si", "4a", 0, 0, 0.25], ["Si", "8j", 0.0713, 0.5665, 0], ["Si", "8j", 0.2057, 0.7895, 0]], "relaxed_in": "r²SCAN", "starting_structure": "a guess, made by putting other elements into another crystal's structure, and relaxing or resizing it with learned potentials"}, "ground_state": {"method": "r²SCAN", "program": "dft", "energy_above_hull_meV_per_atom": 0}, "notes_on_the_results": {"notes": ["By their coarse meshes of k-points, the list's energies can be several meV off.", "Spins are parallel out to 2.52 Å, and opposed in half of the Mn1–Mn2 pairs at 3.13 Å and in none of the Mn2–Mn2 pairs at 3.14 Å.", "This is the lowest state found from 49 collinear starts. The list's distances and energies, per Mn, are from rougher runs with fewer k-points, on the structure relaxed from parallel spins. With the two compared states relaxed and with the full k-points, this state lies 103 meV per Mn below parallel spins. The list leaves out further states, from −62 up.", "By our own fit to the orders' energies, the couplings compete. So a non-collinear order, which this search leaves out, is likely to be lower.", "In its magnetic order, a distortion shifts atoms by up to 0.01 Å, which is averaged out in the structure that is given."]}}